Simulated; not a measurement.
{"material": "P4₂/mnm RuO₂(110) on P-3m1 ZrSe₂(0001)", "family": "metals on semiconductors and insulators", "design": {"substrate": "ZrSe2", "film": "RuO2", "fit": 1}, "method": "One abrupt interface between two stoichiometric slabs in vacuum, at 0 K, with the film strained to the substrate. Indices are on the axes of each space group's standard setting. Each crystal was relaxed beforehand in r²SCAN+rVV10 in VASP. The learned potential PET-MAD ranked its faces and endings, and with D3 chose the arrangement, and but for magnetic metals and some other magnets set the film's thinning and inner displacements and each slab's far face, which DFT holds as they are. r²SCAN+rVV10 in our DFT code (PAW, 480 eV, dipole correction) relaxed up to 6 Å on each side of the interface, and the same atoms of each slab alone, for up to three pairs of endings. The values are those of the pair with the highest work of separation less the cost of its two cuts, which is the potential's less what the bare slabs gain in DFT. Band edges are those of the unstrained bulk crystals in HSE06, plus any spin–orbit shift from r²SCAN in VASP, lined up by the atoms' potentials in each slab's middle, and followed to the interface along any field there.", "check_against_measurements": {"summary": "The barriers were compared with published measurements on 249 pairs, whatever face was measured and with a pair's two barriers related by its measured gap, and were 0.45 eV off for electrons and 0.53 for holes (root mean square), with the largest misses on wide gaps. Their differences between two substrates under one metal beat predicting none, though for electrons only narrowly without the gaps of over 5 eV, but those between two metals on one substrate didn't: they were 0.44 eV off against 0.38, though 70% of those measured at 0.2 eV or more had the right sign. The works were compared with those of 62 pairs, mostly from liquid drops on ceramics or glass and then raised by 28% (the median by which the solid metals' calculated surface energies exceed their liquids' measured surface tensions), and were 0.76 J/m² too high on average, most of all on nitrides, SiC and diamond, and their differences were worse than predicting none (1.04 against 0.54 J/m²). The dipole is unchecked. Where two metals' barriers were calculated to differ by 0.65 eV or more, the measured difference was typically a third of that, so a ranking of metals is the calculation's, and may not hold in real contacts. The 25 electron barriers that were calculated at 0.6 eV or less, with 1.5 eV or more for holes, were 0.5 eV too low on average. About a fifth of the library was added after this comparison: most of its magnets, ordered alloys and semimetals, every crystal of over 24 atoms, and those with Pr, Nd or a noble gas. Eleven electron barriers with those metals, seven of them Cr's, were then 0.77 eV off, or 0.43 without Cr on BN, which was 2.2 eV too low. Three more were stopped unfinished.", "properties": {"electron barrier": {"bar": "missed, with an error in a change of substrate of 0.63 eV, against a bar of 0.40 and 1.31 for predicting no change", "least_change_taken_as_resolved": "0.65 eV"}, "hole barrier": {"bar": "missed, with an error in a change of substrate of 0.80 eV, against a bar of 0.40 and 1.71 for predicting no change", "least_change_taken_as_resolved": "0.8 eV"}}, "failed": {"a barrier's change between two metals on one substrate": "an error of 0.44 eV, against a bar of 0.40 and 0.38 for predicting no change", "work of separation": "an error in a change of 1.04 J/m², against a bar of 0.45 and 0.54 for predicting no change"}}, "known_limit": "Against measurements of liquid metals on crystals with a gap, this method's works of separation did worse than predicting no change. They are those of ideal, clean faces, and can be many times the measured ones, above all on diamond, SiC and nitrides.", "warnings": ["Nothing tests how far the two crystals would react in time, or whether this interface could be grown. Other faces, endings or oxygen contents can give very different values."], "substrate": {"formula": "ZrSe2", "space_group": "P-3m1", "lattice_lengths_A": [3.796, 3.796, 6.192], "face": "(0001)", "cells_in_the_ending": 1, "outer_planes_before_relaxing": "Se, Zr at 1.6 Å", "on_the_relaxed_bare_face": "each element's outermost atom lies at a depth of 0.0 Å for Se and 1.6 Å for Zr", "hse06_gap_eV": 0.85, "r2scan_rvv10_gap_without_spin_orbit_coupling_eV": 0.6, "spin_orbit_coupling_included": true, "bare_ionisation_energy_eV": 5.94, "bare_electron_affinity_eV": 5.1}, "film": {"formula": "RuO2", "space_group": "P4_2/mnm", "lattice_lengths_A": [4.469, 4.469, 3.11], "face": "(110)", "cells_in_the_ending": 1, "outer_planes_before_relaxing": "O, Ru₂O₂ at 1.2 Å, O at 2.5 Å", "on_the_relaxed_bare_face": "each element's outermost atom lies at a depth of 0.0 Å for O and 1.3 Å for Ru", "note": "The lattice lengths are the unstrained crystal's, and the bare levels the strained film's.", "bare_work_function_eV": 5.61}, "fit": "5 cells of RuO₂(110) on 8 of ZrSe₂(0001), with [1-10] along [1-100], in 99.8 Å² and 216 atoms; the film is strained by +4.0% and −2.4% in the plane and +0.8% along its normal", "values": {"electron_barrier_eV": 0.37, "hole_barrier_eV": 0.48, "work_of_separation_J_per_m2": 0.36, "shortest_distance_across_A": 2.85, "interface_dipole_eV": 0.15}, "standard_errors": {}, "definitions": {"electron_barrier_eV": "The substrate's conduction edge less the Fermi level.", "hole_barrier_eV": "The Fermi level less the substrate's valence edge.", "work_of_separation_J_per_m2": "The energy to part the interface into two relaxed slabs, with the film still strained.", "shortest_distance_across_A": "The shortest distance between an atom of the substrate and one of the film.", "interface_dipole_eV": "How far joining raises the film's levels against the substrate's, from where a common vacuum level puts them."}, "search": ["the learned potential PET-MAD, with D3's dispersion, relaxed 32 placings, and has a work of separation of 0.36 J/m² for this one", "ZrSe₂ ends, before relaxing and in one cell of its face, in Se, Zr at 1.6 Å", "RuO₂ ends, before relaxing and in one cell of its face, in O, Ru₂O₂ at 1.2 Å, O at 2.5 Å"], "other_endings": [], "bonding": "shortest distance across 2.85 Å (O–Se, the film's atom first); contacts within 1.17 times their covalent radii and 0.7 Å of both atoms' shortest: none", "structure": {"cell_A": [[0.0, 6.575, 0.0], [-15.184, 0.0, 0.0], [0.0, 0.0, 50.4]], "symbols": "Se Zr Se Se Zr Se Se Zr Se Se Zr Se Se Zr Se Se Zr Se Se Zr Se Se Zr Se Se Zr Se Se Zr Se Se Zr Se Se Zr Se Se Zr Se Se Zr Se Se Zr Se Se Zr Se Se Zr Se Se Zr Se Se Zr Se Se Zr Se Se Zr Se Se Zr Se Se Zr Se Se Zr Se Se Zr Se Se Zr Se Se Zr Se Se Zr Se Se Zr Se Se Zr Se Se Zr Se Se Zr Se O Ru Ru O O O O Ru Ru O O O O Ru Ru O O O O Ru Ru O O O O Ru Ru O O O O Ru Ru O O O O Ru Ru O O O O Ru Ru O O O O Ru Ru O O O O Ru Ru O O O O Ru Ru O O O O Ru Ru O O O O Ru Ru O O O O Ru Ru O O O O Ru Ru O O O O Ru Ru O O O O Ru Ru O O O O Ru Ru O O O O Ru Ru O O O O Ru Ru O O O", "substrate_atoms": 96, "positions_from_the_learned_potential_A": [[-9.49, 1.1, 7.26], [-11.39, 6.57, 8.82], [-11.39, 2.19, 10.38], [-9.49, 1.1, 13.4], [-11.39, 0.0, 14.97], [-11.39, 2.19, 16.54], [-9.49, 1.1, 19.59], [-11.39, 0.0, 21.16], [-11.39, 2.19, 22.73], [-9.49, 1.13, 25.72], [-11.39, 0.01, 27.27], [-11.38, 2.19, 28.86], [-11.39, 4.38, 7.26], [-13.29, 3.28, 8.82], [-13.29, 5.48, 10.38], [-11.39, 4.38, 13.4], [-13.29, 3.29, 14.97], [-13.29, 5.48, 16.54], [-11.39, 4.38, 19.59], [-13.29, 3.29, 21.16], [-13.29, 5.48, 22.73], [-11.39, 4.38, 25.74], [-13.29, 3.29, 27.33], [-13.28, 5.51, 28.83], [-5.69, 1.1, 7.26], [-7.6, 6.57, 8.82], [-7.59, 2.19, 10.38], [-5.69, 1.1, 13.4], [-7.59, 0.0, 14.97], [-7.59, 2.19, 16.54], [-5.69, 1.1, 19.59], [-7.59, 0.0, 21.16], [-7.59, 2.19, 22.73], [-5.69, 1.12, 25.73], [-7.59, 0.01, 27.26], [-7.6, 2.19, 28.86], [-7.59, 4.38, 7.26], [-9.49, 3.28, 8.82], [-9.49, 5.48, 10.38], [-7.59, 4.38, 13.4], [-9.49, 3.29, 14.97], [-9.49, 5.48, 16.54], [-7.59, 4.38, 19.59], [-9.49, 3.29, 21.16], [-9.49, 5.48, 22.73], [-7.59, 4.38, 25.74], [-9.49, 3.3, 27.32], [-9.49, 5.53, 28.82], [-1.9, 1.1, 7.26], [-3.8, 6.57, 8.82], [-3.8, 2.19, 10.38], [-1.9, 1.1, 13.4], [-3.8, 0.0, 14.97], [-3.8, 2.19, 16.54], [-1.9, 1.1, 19.59], [-3.8, 0.0, 21.16], [-3.8, 2.19, 22.73], [-1.9, 1.12, 25.73], [-3.79, 6.57, 27.27], [-3.8, 2.17, 28.87], [-3.79, 4.38, 7.26], [-5.7, 3.28, 8.82], [-5.7, 5.48, 10.38], [-3.8, 4.38, 13.4], [-5.69, 3.29, 14.97], [-5.69, 5.48, 16.54], [-3.8, 4.38, 19.59], [-5.69, 3.29, 21.16], [-5.69, 5.48, 22.73], [-3.79, 4.37, 25.75], [-5.69, 3.29, 27.33], [-5.7, 5.51, 28.83], [-13.28, 1.1, 7.26], [-0.0, 6.57, 8.82], [-0.0, 2.19, 10.38], [-13.29, 1.1, 13.4], [0.0, 0.0, 14.97], [-0.0, 2.19, 16.54], [-13.29, 1.1, 19.59], [0.0, 0.0, 21.16], [-0.0, 2.19, 22.73], [-13.29, 1.12, 25.72], [-0.0, 6.57, 27.27], [-15.18, 2.17, 28.87], [-15.18, 4.38, 7.26], [-1.9, 3.28, 8.82], [-1.9, 5.48, 10.38], [-15.18, 4.38, 13.4], [-1.9, 3.29, 14.97], [-1.9, 5.48, 16.54], [-15.18, 4.38, 19.59], [-1.9, 3.29, 21.16], [-1.9, 5.48, 22.73], [-15.18, 4.37, 25.74], [-1.9, 3.28, 27.33], [-1.89, 5.5, 28.84], [-9.46, 0.68, 43.14], [-9.45, 3.97, 41.85], [-10.98, 0.68, 42.03], [-10.97, 2.7, 42.02], [-10.97, 5.23, 42.02], [-9.45, 0.68, 40.73], [-9.45, 3.96, 39.99], [-9.45, 0.68, 38.78], [-10.97, 3.96, 38.75], [-10.97, 5.96, 38.76], [-10.97, 1.97, 38.77], [-9.45, 3.96, 37.51], [-9.45, 0.68, 36.83], [-9.45, 3.97, 35.56], [-10.97, 0.68, 35.59], [-10.97, 2.68, 35.58], [-10.97, 5.25, 35.58], [-9.45, 0.67, 34.34], [-9.45, 3.97, 33.63], [-9.45, 0.68, 32.48], [-10.97, 3.97, 32.32], [-10.97, 5.99, 32.31], [-10.97, 1.94, 32.34], [-9.46, 3.9, 31.22], [-12.5, 0.68, 43.14], [-12.49, 3.97, 41.85], [-14.01, 0.68, 42.03], [-14.01, 2.7, 42.02], [-14.01, 5.23, 42.02], [-12.49, 0.68, 40.73], [-12.49, 3.96, 39.99], [-12.49, 0.68, 38.78], [-14.01, 3.96, 38.75], [-14.01, 5.96, 38.76], [-14.01, 1.97, 38.77], [-12.49, 3.96, 37.51], [-12.49, 0.68, 36.83], [-12.49, 3.97, 35.56], [-14.01, 0.68, 35.59], [-14.01, 2.68, 35.58], [-14.01, 5.25, 35.58], [-12.49, 0.68, 34.34], [-12.49, 3.97, 33.63], [-12.49, 0.68, 32.48], [-14.01, 3.97, 32.32], [-14.01, 6.0, 32.32], [-14.01, 1.95, 32.33], [-12.49, 3.94, 31.23], [-0.35, 0.68, 43.14], [-0.34, 3.97, 41.85], [-1.87, 0.68, 42.03], [-1.86, 2.7, 42.02], [-1.86, 5.23, 42.02], [-0.34, 0.68, 40.73], [-0.34, 3.96, 39.99], [-0.34, 0.68, 38.78], [-1.86, 3.96, 38.75], [-1.86, 5.96, 38.76], [-1.86, 1.97, 38.77], [-0.34, 3.96, 37.51], [-0.34, 0.68, 36.83], [-0.34, 3.97, 35.56], [-1.86, 0.68, 35.59], [-1.86, 2.68, 35.58], [-1.86, 5.25, 35.58], [-0.34, 0.68, 34.34], [-0.34, 3.97, 33.63], [-0.34, 0.69, 32.47], [-1.86, 3.98, 32.31], [-1.86, 6.01, 32.33], [-1.86, 1.96, 32.32], [-0.35, 4.01, 31.21], [-3.39, 0.68, 43.14], [-3.38, 3.97, 41.85], [-4.9, 0.68, 42.03], [-4.9, 2.7, 42.02], [-4.9, 5.23, 42.02], [-3.38, 0.68, 40.73], [-3.38, 3.96, 39.99], [-3.38, 0.68, 38.78], [-4.9, 3.96, 38.75], [-4.9, 5.96, 38.76], [-4.9, 1.97, 38.77], [-3.38, 3.96, 37.51], [-3.38, 0.68, 36.83], [-3.38, 3.97, 35.56], [-4.9, 0.68, 35.59], [-4.89, 2.68, 35.58], [-4.89, 5.25, 35.58], [-3.38, 0.68, 34.34], [-3.38, 3.97, 33.63], [-3.38, 0.69, 32.47], [-4.9, 3.97, 32.32], [-4.9, 6.0, 32.32], [-4.9, 1.94, 32.33], [-3.39, 4.01, 31.21], [-6.42, 0.68, 43.14], [-6.42, 3.97, 41.85], [-7.94, 0.68, 42.03], [-7.94, 2.7, 42.02], [-7.94, 5.23, 42.02], [-6.42, 0.68, 40.73], [-6.42, 3.96, 39.99], [-6.42, 0.68, 38.78], [-7.93, 3.96, 38.75], [-7.93, 5.96, 38.76], [-7.93, 1.97, 38.77], [-6.42, 3.96, 37.51], [-6.42, 0.68, 36.83], [-6.41, 3.97, 35.56], [-7.93, 0.68, 35.59], [-7.93, 2.68, 35.58], [-7.93, 5.25, 35.58], [-6.42, 0.68, 34.34], [-6.41, 3.97, 33.63], [-6.42, 0.68, 32.48], [-7.94, 3.96, 32.32], [-7.94, 5.99, 32.31], [-7.93, 1.94, 32.34], [-6.42, 3.93, 31.23]], "relaxed_positions_A": [[-9.49, 1.1, 7.26], [-11.39, 6.57, 8.82], [-11.39, 2.19, 10.38], [-9.49, 1.1, 13.4], [-11.39, 0.0, 14.97], [-11.39, 2.19, 16.54], [-9.49, 1.1, 19.59], [-11.39, 0.0, 21.16], [-11.39, 2.19, 22.73], [-9.49, 1.14, 25.74], [-11.39, 0.01, 27.28], [-11.39, 2.17, 28.9], [-11.39, 4.38, 7.26], [-13.29, 3.28, 8.82], [-13.29, 5.48, 10.38], [-11.39, 4.38, 13.4], [-13.29, 3.29, 14.97], [-13.29, 5.48, 16.54], [-11.39, 4.38, 19.59], [-13.29, 3.29, 21.16], [-13.29, 5.48, 22.73], [-11.38, 4.37, 25.78], [-13.28, 3.29, 27.35], [-13.29, 5.52, 28.86], [-5.69, 1.1, 7.26], [-7.6, 6.57, 8.82], [-7.59, 2.19, 10.38], [-5.69, 1.1, 13.4], [-7.59, 0.0, 14.97], [-7.59, 2.19, 16.54], [-5.69, 1.1, 19.59], [-7.59, 0.0, 21.16], [-7.59, 2.19, 22.73], [-5.69, 1.13, 25.74], [-7.59, 0.01, 27.28], [-7.58, 2.18, 28.9], [-7.59, 4.38, 7.26], [-9.49, 3.28, 8.82], [-9.49, 5.48, 10.38], [-7.59, 4.38, 13.4], [-9.49, 3.29, 14.97], [-9.49, 5.48, 16.54], [-7.59, 4.38, 19.59], [-9.49, 3.29, 21.16], [-9.49, 5.48, 22.73], [-7.59, 4.37, 25.78], [-9.49, 3.3, 27.37], [-9.49, 5.54, 28.87], [-1.9, 1.1, 7.26], [-3.8, 6.57, 8.82], [-3.8, 2.19, 10.38], [-1.9, 1.1, 13.4], [-3.8, 0.0, 14.97], [-3.8, 2.19, 16.54], [-1.9, 1.1, 19.59], [-3.8, 0.0, 21.16], [-3.8, 2.19, 22.73], [-1.9, 1.12, 25.73], [-3.79, 6.57, 27.28], [-3.79, 2.16, 28.9], [-3.79, 4.38, 7.26], [-5.7, 3.28, 8.82], [-5.7, 5.48, 10.38], [-3.8, 4.38, 13.4], [-5.69, 3.29, 14.97], [-5.69, 5.48, 16.54], [-3.8, 4.38, 19.59], [-5.69, 3.29, 21.16], [-5.69, 5.48, 22.73], [-3.8, 4.36, 25.77], [-5.69, 3.29, 27.36], [-5.69, 5.52, 28.86], [-13.28, 1.1, 7.26], [-0.0, 6.57, 8.82], [-0.0, 2.19, 10.38], [-13.29, 1.1, 13.4], [0.0, 0.0, 14.97], [0.0, 2.19, 16.54], [-13.29, 1.1, 19.59], [0.0, 0.0, 21.16], [0.0, 2.19, 22.73], [-13.29, 1.13, 25.74], [-0.0, 6.57, 27.28], [-15.19, 2.16, 28.9], [-15.18, 4.38, 7.26], [-1.9, 3.28, 8.82], [-1.9, 5.48, 10.38], [-15.18, 4.38, 13.4], [-1.9, 3.29, 14.97], [-1.9, 5.48, 16.54], [-15.18, 4.38, 19.59], [-1.9, 3.29, 21.16], [-1.9, 5.48, 22.73], [-15.18, 4.36, 25.76], [-1.9, 3.29, 27.34], [-1.9, 5.5, 28.85], [-9.46, 0.68, 43.13], [-9.46, 3.96, 41.84], [-10.98, 0.68, 42.02], [-10.98, 2.7, 42.0], [-10.97, 5.23, 42.01], [-9.45, 0.67, 40.72], [-9.45, 3.96, 39.98], [-9.45, 0.68, 38.77], [-10.97, 3.96, 38.74], [-10.97, 5.96, 38.75], [-10.97, 1.96, 38.75], [-9.45, 3.96, 37.5], [-9.45, 0.68, 36.82], [-9.45, 3.96, 35.55], [-10.97, 0.67, 35.58], [-10.97, 2.67, 35.57], [-10.97, 5.26, 35.57], [-9.45, 0.67, 34.34], [-9.45, 3.97, 33.64], [-9.45, 0.68, 32.49], [-10.96, 3.97, 32.31], [-10.97, 5.98, 32.34], [-10.97, 1.94, 32.37], [-9.45, 3.88, 31.18], [-12.5, 0.68, 43.13], [-12.49, 3.96, 41.84], [-14.01, 0.68, 42.02], [-14.01, 2.7, 42.0], [-14.01, 5.23, 42.01], [-12.49, 0.67, 40.72], [-12.49, 3.96, 39.98], [-12.49, 0.68, 38.77], [-14.01, 3.96, 38.74], [-14.01, 5.96, 38.75], [-14.01, 1.96, 38.75], [-12.49, 3.96, 37.5], [-12.49, 0.68, 36.82], [-12.49, 3.96, 35.55], [-14.01, 0.67, 35.58], [-14.01, 2.67, 35.56], [-14.01, 5.26, 35.57], [-12.49, 0.67, 34.34], [-12.49, 3.97, 33.64], [-12.49, 0.68, 32.49], [-14.01, 3.98, 32.32], [-14.01, 6.0, 32.35], [-14.01, 1.95, 32.36], [-12.49, 3.94, 31.23], [-0.35, 0.68, 43.13], [-0.35, 3.96, 41.84], [-1.87, 0.68, 42.02], [-1.86, 2.7, 42.0], [-1.86, 5.23, 42.01], [-0.34, 0.67, 40.72], [-0.34, 3.96, 39.98], [-0.34, 0.68, 38.77], [-1.86, 3.96, 38.74], [-1.86, 5.96, 38.75], [-1.86, 1.96, 38.75], [-0.34, 3.96, 37.5], [-0.34, 0.68, 36.82], [-0.34, 3.96, 35.55], [-1.86, 0.68, 35.58], [-1.86, 2.67, 35.57], [-1.86, 5.26, 35.57], [-0.34, 0.68, 34.34], [-0.35, 3.97, 33.64], [-0.34, 0.69, 32.48], [-1.86, 3.98, 32.31], [-1.86, 6.0, 32.34], [-1.86, 1.97, 32.34], [-0.34, 4.01, 31.2], [-3.39, 0.68, 43.13], [-3.38, 3.96, 41.84], [-4.9, 0.68, 42.02], [-4.9, 2.7, 42.0], [-4.9, 5.23, 42.01], [-3.38, 0.67, 40.72], [-3.38, 3.96, 39.98], [-3.38, 0.68, 38.77], [-4.9, 3.96, 38.74], [-4.9, 5.96, 38.75], [-4.9, 1.96, 38.75], [-3.38, 3.96, 37.5], [-3.38, 0.68, 36.82], [-3.38, 3.96, 35.55], [-4.9, 0.67, 35.58], [-4.9, 2.67, 35.56], [-4.9, 5.26, 35.57], [-3.38, 0.68, 34.34], [-3.38, 3.97, 33.64], [-3.38, 0.69, 32.48], [-4.9, 3.98, 32.32], [-4.9, 6.0, 32.35], [-4.9, 1.95, 32.36], [-3.38, 4.01, 31.21], [-6.42, 0.68, 43.13], [-6.42, 3.96, 41.84], [-7.94, 0.68, 42.02], [-7.94, 2.7, 42.0], [-7.94, 5.23, 42.01], [-6.42, 0.67, 40.72], [-6.42, 3.96, 39.98], [-6.42, 0.68, 38.77], [-7.93, 3.96, 38.74], [-7.93, 5.96, 38.75], [-7.93, 1.96, 38.75], [-6.42, 3.96, 37.5], [-6.42, 0.68, 36.82], [-6.42, 3.96, 35.55], [-7.93, 0.67, 35.58], [-7.93, 2.67, 35.57], [-7.93, 5.26, 35.57], [-6.42, 0.67, 34.34], [-6.42, 3.97, 33.64], [-6.42, 0.68, 32.49], [-7.95, 3.97, 32.31], [-7.94, 5.98, 32.34], [-7.94, 1.94, 32.37], [-6.42, 3.94, 31.22]], "largest_force_eV_per_A": 0.078}, "run_times": ["structure search with the learned potential PET-MAD and D3 (216 atoms): 518 s on 16 vCPUs (AMD EPYC).", "r²SCAN+rVV10 potentials and edges of a bulk crystal in our DFT code (3 atoms): 6 s on 16 vCPUs (AMD EPYC).", "HSE06 band edges of a bulk crystal in our DFT code (3 atoms): 7 s on 16 vCPUs (AMD EPYC).", "r²SCAN+rVV10 relaxation of a slab in our DFT code, 3 runs (96 to 216 atoms): 131 to 1,558 s each on 16 vCPUs (Intel Xeon).", "r²SCAN+rVV10 single point of a slab in our DFT code (216 atoms): 564 s on 60 vCPUs (Intel Xeon).", "r²SCAN+rVV10 single point of a slab in our DFT code, 2 runs (96 to 120 atoms): 87 to 126 s each on 16 vCPUs (AMD EPYC, Intel Xeon)."]}